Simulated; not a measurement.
{"material": "I4/mmm La₂O₂Te(102) on Pm-3m PbTiO₃(100)", "family": "junctions of semiconductors and insulators", "design": {"substrate": "PbTiO3 Pm-3m", "film": "La2O2Te", "fit": 1}, "method": "One abrupt interface between two stoichiometric slabs in vacuum, at 0 K, with the film strained to the substrate. Indices are on the axes of each space group's standard setting. Each crystal was relaxed beforehand in r²SCAN+rVV10 in VASP. The learned potential PET-MAD ranked its faces and endings, and with D3 chose the arrangement, and but for magnetic metals and some other magnets set the film's thinning and inner displacements and each slab's far face, which DFT holds as they are. r²SCAN+rVV10 in our DFT code (PAW, 480 eV, dipole correction) relaxed up to 6 Å on each side of the interface, and the same atoms of each slab alone, for up to three pairs of endings. The values are those of the pair with the highest work of separation less the cost of its two cuts, which is the potential's less what the bare slabs gain in DFT. Band edges are those of the unstrained bulk crystals in HSE06, plus any spin–orbit shift from r²SCAN in VASP, lined up by the atoms' potentials in each slab's middle, and followed to the interface along any field there.", "check_against_measurements": {"summary": "The valence offsets were compared with published measurements on 103 pairs, whatever face was measured, and the conduction offsets on 40, many of them derived from measured gaps. They were 0.91 and 0.93 eV off (root mean square). Half of the valence offsets were within 0.38 eV, but 19 missed by over 1 eV, and the worst by 3.9 eV. Sorted afterwards, those with a face that is said to be made neutral by a partly filled plane, or with a warning of a field, did no better than predicting no change, and those with a gap of over 6 eV were about 1.2 eV off. The work and the dipole are unchecked. About a fifth of the library was added after this comparison: most of its magnets, ordered alloys and semimetals, every crystal of over 24 atoms, and those with Pr, Nd or a noble gas.", "properties": {"valence offset": {"bar": "missed, with a mean error in a change of 0.92 eV, against a bar of 0.35 and 1.76 for predicting no change", "least_change_taken_as_resolved": "0.95 eV"}, "conduction offset": {"bar": "missed, with a mean error in a change of 0.70 eV, against a bar of 0.35 and 1.42 for predicting no change", "least_change_taken_as_resolved": "0.95 eV"}}}, "known_limit": "Our DFT code often warns that a k-mesh, which is shifted off Γ, lacks the crystal's symmetry. For 107 bulk crystals with that warning, the HSE06 gaps were within 0.1 eV of VASP's. Its effect on the slabs is untested.", "warnings": ["Nothing tests how far the two crystals would react in time, or whether this interface could be grown. Other faces, endings or oxygen contents can give very different values."], "substrate": {"formula": "PbTiO3", "space_group": "Pm-3m", "lattice_lengths_A": [3.93, 3.93, 3.93], "face": "(100)", "cells_in_the_ending": 1, "outer_planes_before_relaxing": "TiO₂, PbO at 2.0 Å", "on_the_relaxed_bare_face": "each element's outermost atom lies at a depth of 0.0 Å for O, 0.2 Å for Ti and 1.7 Å for Pb", "hse06_gap_eV": 2.71, "r2scan_rvv10_gap_without_spin_orbit_coupling_eV": 1.91, "spin_orbit_coupling_included": true, "bare_ionisation_energy_eV": 6.47, "bare_electron_affinity_eV": 3.76}, "film": {"formula": "La2O2Te", "space_group": "I4/mmm", "lattice_lengths_A": [4.113, 4.113, 13.07], "face": "(102)", "cells_in_the_ending": 1, "outer_planes_before_relaxing": "La, O₂Te at 0.6 Å, La at 1.3 Å, La at 1.7 Å", "on_the_relaxed_bare_face": "each element's outermost atom lies at a depth of 0.0 Å for La, 0.4 Å for O and 0.5 Å for Te", "note": "The lattice lengths are the unstrained crystal's, and the bare levels the strained film's.", "hse06_gap_eV": 2.62, "r2scan_rvv10_gap_without_spin_orbit_coupling_eV": 2.46, "spin_orbit_coupling_included": true, "bare_ionisation_energy_eV": 3.65, "bare_electron_affinity_eV": 1.03}, "fit": "1 cell of La₂O₂Te(102) on 4 of PbTiO₃(100), with [010] along [010], in 61.8 Å² and 155 atoms; the film is strained by +1.8% and −4.5% in the plane and +0.9% along its normal", "values": {"valence_offset_eV": 1.76, "conduction_offset_eV": 1.67, "work_of_separation_J_per_m2": 1.63, "shortest_distance_across_A": 1.85, "interface_dipole_eV": -1.06, "alignment": "staggered (type II), with the lower conduction edge in PbTiO₃ and the higher valence edge in La₂O₂Te"}, "standard_errors": {}, "definitions": {"valence_offset_eV": "The film's valence edge less the substrate's.", "conduction_offset_eV": "The film's conduction edge less the substrate's.", "work_of_separation_J_per_m2": "The energy to part the interface into two relaxed slabs, with the film still strained.", "shortest_distance_across_A": "The shortest distance between an atom of the substrate and one of the film.", "interface_dipole_eV": "How far joining raises the film's levels against the substrate's, from where a common vacuum level puts them."}, "search": ["the learned potential PET-MAD, with D3's dispersion, relaxed 32 placings of 2 pairs of endings, and has a work of separation of 1.65 J/m² for this one", "PbTiO₃ ends, before relaxing and in one cell of its face, in TiO₂, PbO at 2.0 Å", "La₂O₂Te ends, before relaxing and in one cell of its face, in La, O₂Te at 0.6 Å, La at 1.3 Å, La at 1.7 Å"], "other_endings": ["in the same DFT with PbTiO₃ ending in PbO, TiO₂ at 2.0 Å, which ranks 0.97 J/m² behind: valence offset +1.38 eV, conduction offset +1.29 eV, dipole −0.14 eV and work of separation 0.66 J/m², with a bare ionisation energy of 5.17 eV for PbTiO₃ and O–Pb nearest across (its joined cell's furthest atom, of O, moved 0.50 Å)"], "bonding": "shortest distance across 1.85 Å (O–Ti, the film's atom first); contacts within 1.17 times their covalent radii and 0.7 Å of both atoms' shortest: O–Ti 3.2 per nm² at 1.85–1.93 Å, La–O 9.7 per nm² at 2.43–2.81 Å, Te–Ti 1.6 per nm² at 2.87 Å", "structure": {"cell_A": [[3.93, 0.0, 0.0], [0.0, 15.718, 0.0], [0.0, 0.0, 51.2]], "symbols": "Pb O Ti O O Pb O Ti O O Pb O Ti O O Pb O Ti O O Pb O Ti O O Pb O Ti O O Pb O Ti O O Pb O Ti O O Pb O Ti O O Pb O Ti O O Pb O Ti O O Pb O Ti O O Pb O Ti O O Pb O Ti O O Pb O Ti O O Pb O Ti O O Pb O Ti O O Pb O Ti O O Pb O Ti O O Pb O Ti O O La O O Te La La O O Te La La O O Te La La O O Te La La O O Te La La O O Te La La O O Te La La O O Te La La O O Te La La O O Te La La O O Te La", "substrate_atoms": 100, "positions_from_the_learned_potential_A": [[0.44, 0.05, 6.69], [1.83, 1.96, 6.67], [2.09, 1.99, 8.55], [3.89, 1.93, 8.6], [1.84, 15.71, 8.56], [0.21, 0.03, 10.6], [1.88, 1.95, 10.57], [1.96, 1.96, 12.53], [0.0, 1.96, 12.53], [1.96, 0.0, 12.53], [0.0, 0.0, 14.5], [1.96, 1.96, 14.5], [1.96, 1.96, 16.46], [0.0, 1.96, 16.46], [1.96, 0.0, 16.46], [0.0, 0.0, 18.43], [1.96, 1.96, 18.43], [1.91, 1.98, 20.36], [0.04, 1.93, 20.44], [2.04, 0.02, 20.38], [3.81, 15.68, 22.19], [2.05, 1.81, 22.5], [1.91, 1.73, 24.45], [0.06, 2.02, 24.54], [2.02, 15.62, 24.82], [0.44, 3.98, 6.69], [1.83, 5.89, 6.67], [2.09, 5.92, 8.55], [3.89, 5.86, 8.6], [1.84, 3.92, 8.56], [0.21, 3.96, 10.6], [1.88, 5.88, 10.57], [1.96, 5.89, 12.53], [0.0, 5.89, 12.53], [1.96, 3.93, 12.53], [0.0, 3.93, 14.5], [1.96, 5.89, 14.5], [1.96, 5.89, 16.46], [0.0, 5.89, 16.46], [1.96, 3.93, 16.46], [0.0, 3.93, 18.43], [1.96, 5.89, 18.43], [1.87, 5.83, 20.37], [0.05, 5.9, 20.33], [2.02, 3.89, 20.4], [3.8, 3.72, 22.62], [2.06, 5.91, 22.3], [1.89, 5.79, 24.16], [0.05, 5.95, 24.3], [2.02, 3.93, 24.24], [0.44, 7.91, 6.69], [1.83, 9.82, 6.67], [2.09, 9.85, 8.55], [3.89, 9.79, 8.6], [1.84, 7.85, 8.56], [0.21, 7.89, 10.6], [1.88, 9.81, 10.57], [1.96, 9.82, 12.53], [0.0, 9.82, 12.53], [1.96, 7.86, 12.53], [0.0, 7.86, 14.5], [1.96, 9.82, 14.5], [1.96, 9.82, 16.46], [0.0, 9.82, 16.46], [1.96, 7.86, 16.46], [0.0, 7.86, 18.43], [1.96, 9.82, 18.43], [1.9, 9.78, 20.38], [0.04, 9.9, 20.38], [2.03, 7.89, 20.4], [3.66, 7.88, 22.37], [2.06, 9.95, 22.35], [1.96, 10.1, 24.42], [0.05, 9.87, 24.25], [2.04, 7.84, 24.29], [0.44, 11.84, 6.69], [1.83, 13.75, 6.67], [2.09, 13.78, 8.55], [3.89, 13.72, 8.6], [1.84, 11.78, 8.56], [0.21, 11.82, 10.6], [1.88, 13.74, 10.57], [1.96, 13.75, 12.53], [0.0, 13.75, 12.53], [1.96, 11.79, 12.53], [0.0, 11.79, 14.5], [1.96, 13.75, 14.5], [1.96, 13.75, 16.46], [0.0, 13.75, 16.46], [1.96, 11.79, 16.46], [0.0, 11.79, 18.43], [1.96, 13.75, 18.43], [1.91, 13.72, 20.32], [0.03, 13.82, 20.39], [2.02, 11.85, 20.39], [3.82, 11.66, 22.32], [2.01, 13.89, 22.37], [1.84, 13.78, 24.17], [0.06, 13.8, 24.34], [2.03, 11.89, 24.4], [0.05, 8.17, 44.53], [2.01, 14.75, 43.95], [2.01, 7.14, 44.15], [2.01, 10.83, 44.03], [0.04, 13.71, 43.36], [2.01, 1.14, 42.82], [0.05, 7.93, 42.3], [0.04, 0.06, 42.22], [0.04, 3.94, 42.27], [2.01, 6.8, 41.72], [0.04, 10.07, 41.15], [2.01, 1.13, 40.51], [2.01, 8.94, 40.52], [2.01, 12.93, 40.53], [0.04, 0.08, 39.8], [2.01, 3.29, 39.44], [0.04, 10.1, 38.8], [0.04, 2.19, 38.77], [0.04, 6.15, 38.78], [2.01, 9.04, 38.12], [0.04, 12.22, 37.68], [2.01, 3.36, 37.05], [2.01, 11.16, 37.01], [2.01, 15.12, 37.02], [0.04, 2.3, 36.37], [2.01, 5.48, 35.93], [0.04, 12.33, 35.29], [0.04, 4.42, 35.25], [0.04, 8.38, 35.27], [2.01, 11.27, 34.61], [0.04, 14.45, 34.17], [2.01, 5.59, 33.53], [2.01, 13.39, 33.5], [2.01, 1.63, 33.51], [0.04, 4.53, 32.85], [2.01, 7.71, 32.41], [0.04, 14.56, 31.78], [0.04, 6.65, 31.74], [0.04, 10.61, 31.75], [2.01, 13.46, 31.07], [0.04, 0.91, 30.58], [2.01, 7.86, 30.06], [2.01, 15.57, 29.91], [2.01, 3.73, 30.04], [0.04, 6.72, 29.45], [2.0, 9.91, 28.68], [0.04, 0.96, 28.1], [0.04, 8.77, 28.19], [0.04, 12.81, 28.19], [2.01, 15.55, 27.5], [0.03, 3.06, 26.96], [2.0, 9.62, 26.23], [2.0, 2.05, 26.4], [2.01, 5.75, 27.03], [0.03, 8.08, 25.88]], "relaxed_positions_A": [[0.44, 0.05, 6.69], [1.83, 1.96, 6.67], [2.09, 1.99, 8.55], [3.89, 1.93, 8.6], [1.84, 15.71, 8.56], [0.21, 0.03, 10.6], [1.88, 1.95, 10.57], [1.96, 1.96, 12.53], [0.0, 1.96, 12.53], [1.96, 0.0, 12.53], [0.0, 0.0, 14.5], [1.96, 1.96, 14.5], [1.96, 1.96, 16.46], [0.0, 1.96, 16.46], [1.96, 0.0, 16.46], [0.0, 0.0, 18.43], [1.96, 1.96, 18.43], [1.9, 1.96, 20.4], [0.04, 1.93, 20.43], [2.04, 0.02, 20.35], [3.81, 15.7, 22.25], [2.04, 1.81, 22.47], [1.9, 1.75, 24.5], [0.05, 2.02, 24.52], [2.01, 15.63, 24.8], [0.44, 3.98, 6.69], [1.83, 5.89, 6.67], [2.09, 5.92, 8.55], [3.89, 5.86, 8.6], [1.84, 3.92, 8.56], [0.21, 3.96, 10.6], [1.88, 5.88, 10.57], [1.96, 5.89, 12.53], [0.0, 5.89, 12.53], [1.96, 3.93, 12.53], [0.0, 3.93, 14.5], [1.96, 5.89, 14.5], [1.96, 5.89, 16.46], [0.0, 5.89, 16.46], [1.96, 3.93, 16.46], [0.0, 3.93, 18.43], [1.96, 5.89, 18.43], [1.88, 5.82, 20.38], [0.04, 5.91, 20.33], [2.02, 3.9, 20.4], [3.8, 3.71, 22.62], [2.06, 5.93, 22.31], [1.88, 5.79, 24.17], [0.04, 5.97, 24.31], [2.0, 3.93, 24.24], [0.44, 7.91, 6.69], [1.83, 9.82, 6.67], [2.09, 9.85, 8.55], [3.89, 9.79, 8.6], [1.84, 7.85, 8.56], [0.21, 7.89, 10.6], [1.88, 9.81, 10.57], [1.96, 9.82, 12.53], [0.0, 9.82, 12.53], [1.96, 7.86, 12.53], [0.0, 7.86, 14.5], [1.96, 9.82, 14.5], [1.96, 9.82, 16.46], [0.0, 9.82, 16.46], [1.96, 7.86, 16.46], [0.0, 7.86, 18.43], [1.96, 9.82, 18.43], [1.9, 9.77, 20.4], [0.03, 9.89, 20.37], [2.02, 7.89, 20.38], [3.7, 7.87, 22.36], [2.04, 9.91, 22.34], [1.96, 10.07, 24.43], [0.04, 9.86, 24.25], [2.03, 7.85, 24.32], [0.44, 11.84, 6.69], [1.83, 13.75, 6.67], [2.09, 13.78, 8.55], [3.89, 13.72, 8.6], [1.84, 11.78, 8.56], [0.21, 11.82, 10.6], [1.88, 13.74, 10.57], [1.96, 13.75, 12.53], [0.0, 13.75, 12.53], [1.96, 11.79, 12.53], [0.0, 11.79, 14.5], [1.96, 13.75, 14.5], [1.96, 13.75, 16.46], [0.0, 13.75, 16.46], [1.96, 11.79, 16.46], [0.0, 11.79, 18.43], [1.96, 13.75, 18.43], [1.91, 13.73, 20.33], [0.03, 13.82, 20.38], [2.01, 11.85, 20.4], [3.82, 11.67, 22.35], [2.0, 13.92, 22.36], [1.82, 13.78, 24.17], [0.04, 13.8, 24.27], [2.02, 11.89, 24.31], [0.04, 8.14, 44.6], [2.01, 14.72, 44.02], [2.01, 7.11, 44.23], [2.01, 10.8, 44.1], [0.04, 13.68, 43.44], [2.01, 1.12, 42.89], [0.04, 7.9, 42.37], [0.04, 0.03, 42.29], [0.04, 3.91, 42.34], [2.01, 6.77, 41.8], [0.04, 10.04, 41.22], [2.01, 1.1, 40.58], [2.01, 8.91, 40.59], [2.01, 12.9, 40.6], [0.04, 0.05, 39.87], [2.0, 3.26, 39.51], [0.04, 10.07, 38.87], [0.04, 2.16, 38.84], [0.04, 6.12, 38.85], [2.01, 9.01, 38.19], [0.04, 12.2, 37.75], [2.01, 3.33, 37.12], [2.01, 11.13, 37.08], [2.01, 15.09, 37.09], [0.04, 2.27, 36.44], [2.01, 5.45, 36.0], [0.04, 12.3, 35.36], [0.04, 4.39, 35.32], [0.04, 8.35, 35.34], [2.01, 11.24, 34.68], [0.04, 14.43, 34.24], [2.01, 5.56, 33.6], [2.01, 13.36, 33.57], [2.01, 1.6, 33.58], [0.04, 4.5, 32.92], [2.01, 7.68, 32.48], [0.04, 14.53, 31.85], [0.04, 6.62, 31.81], [0.04, 10.58, 31.82], [2.01, 13.42, 31.15], [0.04, 0.88, 30.68], [2.0, 7.85, 30.09], [2.01, 15.55, 29.97], [2.01, 3.7, 30.09], [0.04, 6.72, 29.51], [2.0, 9.91, 28.74], [0.04, 0.93, 28.16], [0.03, 8.76, 28.21], [0.05, 12.79, 28.26], [2.01, 15.5, 27.6], [0.03, 3.03, 27.09], [1.99, 9.63, 26.23], [2.0, 2.04, 26.41], [2.0, 5.72, 27.05], [0.03, 8.09, 25.91]], "largest_force_eV_per_A": 0.02}, "run_times": ["structure search with the learned potential PET-MAD and D3 (155 atoms): 487 s on 16 vCPUs (AMD EPYC).", "r²SCAN+rVV10 potentials and edges of a bulk crystal in our DFT code, 2 runs (5 atoms): 6 to 7 s each on 16 vCPUs (AMD EPYC).", "HSE06 band edges of a bulk crystal in our DFT code, 2 runs (5 atoms): 5 to 17 s each on 16 vCPUs (AMD EPYC, Intel Xeon).", "r²SCAN+rVV10 relaxation of a slab in our DFT code, 5 runs (55 to 155 atoms): 58 to 728 s each on 16 vCPUs (AMD EPYC).", "r²SCAN+rVV10 single point of a slab in our DFT code, 5 runs (55 to 155 atoms): 36 to 292 s each on 16 vCPUs (AMD EPYC, Intel Xeon)."]}